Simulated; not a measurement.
{"formula": "Ti5VS10", "space_group": "P-1", "property": "Bader charges", "method": {"name": "r²SCAN, with Bader's analysis of the density", "program": "our DFT code", "known_error": "In our tests on over 100 crystals, our DFT code's and VASP's mean charges of an element differed by 0.01 e in the median, and by about 0.3 e at most, in perchlorates, where our DFT code's match a calculation with all the electrons."}, "notes": ["Sites are numbered by element in the order of the structure's list, and are given only where an element's atoms differ by 0.05 e or more.", "A Bader charge is not an oxidation state: in a salt it's usually smaller, and in an alloy it also counts how the atoms share the space.", "Our own script averages the atoms' charges, and gives any maximum of the density on a bond between two like atoms of a non-metal or metalloid to those atoms.", "Electrons between the atoms, as in an electride, count as an atom's unless the density has a maximum there.", "The remaining notes are on the crystal's structure and ground state.", "Without a U, r²SCAN can turn an insulating sulfide or selenide with moments into a metal, as r²SCAN did GaV₄S₈ in our tests, though most such metals had no gap in HSE06 either.", "r²SCAN can give a metal moments that are too large, or that the real one lacks, and can choose the wrong order."], "values": {"mean_charges_e": {"Ti": 1.79, "V": 1.41, "S": -1.04}, "charges_of_unlike_sites_e": {"S1": -0.96, "S2": -1.09, "S3": -1.08, "S4": -0.97, "S5": -1.08}, "mean_basin_volumes_Å3": {"Ti": 8.9, "V": 10.3, "S": 24.1}}, "structure": {"cell": {"a": 5.916, "b": 6.787, "c": 8.314, "alpha": 107.07, "beta": 110.89, "gamma": 89.96}, "sites": [["Ti", "1a", 0, 0, 0], ["Ti", "2i", 0.1977, 0.3991, 0.4021], ["Ti", "2i", 0.3937, 0.8066, 0.7897], ["V", "1e", 0.5, 0.5, 0], ["S", "2i", 0.0829, 0.7449, 0.4982], ["S", "2i", 0.1201, 0.6556, 0.8983], ["S", "2i", 0.2868, 0.1514, 0.9024], ["S", "2i", 0.3106, 0.055, 0.2963], ["S", "2i", 0.4845, 0.5441, 0.3001]], "relaxed_in": "r²SCAN", "starting_structure": "a guess, made by putting other elements into another crystal's structure, and relaxing or resizing it with learned potentials"}, "ground_state": {"method": "r²SCAN", "program": "our DFT code", "energy_above_hull_meV_per_atom": 2, "magnetic_order": "antiferromagnetic"}, "run_times": {"this_property": ["Our DFT code, r²SCAN single point with Bader charges (32 atoms, 384 k-points, spin-polarised): 9.5 min on 16 vCPUs (AMD EPYC)."]}}